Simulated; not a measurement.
{"subject": "Segregation of Ge to the (11-22)[1-100] symmetric tilt boundary of Ru (hcp)", "series": ["Guests at the (11-22)[1-100] symmetric tilt boundary of Ru (hcp), in which the guest changes", "Ge at the grain boundaries of Ru (hcp), in which the boundary changes", "Ge at the (11-22)[1-100] symmetric tilt boundary of hcp metals, in which the host changes"], "method": "Plane-wave PAW r²SCAN, at a cutoff of 450 eV, with no spin–orbit coupling, zero-point energy or entropy. The periodic cell has 176 sites and one guest for every 0.95 nm² of the boundary, 10.1 Å from its images. Its size is fixed, and its second boundary, whose atoms are held, is 12.7 Å away. The learned potential PET-MAD proposed forms at the boundary from 19 starts. r²SCAN relaxed 4 of those forms, mostly the likeliest to be lowest. The perfect crystal, in a cell of 96 sites, was searched likewise. The starts had the guest both on sites and in holes, and an atom that it replaces goes to the perfect crystal. A guest beside a vacancy wasn't tried, and a large one may lie lower there. Relaxations ran to 0.015 eV/Å, looser than the program's default, on 4 k-points with a Gaussian smearing of 0.25 eV. Each energy is a single point on 25 k-points, at a smearing of 0.15 eV, with a search for lower electronic states, extrapolated to no smearing. In those the program solves a few k-points and interpolates to the rest, which isn't its default, and the search's trials take a coarser mesh. The other cells' meshes are about as dense. The other methods are such single points on r²SCAN's lowest structures, scaled to their own volume of Ru: PBEsol (360 eV, lengths × 0.9954) and RPBE (360 eV, lengths × 1.0116). Neighbours are an element's atoms up to 1.25 times as far as its nearest. A segregation energy is a form's energy less that of the guest's lowest form in the perfect crystal, so a negative one means that the boundary binds it. Whether the guest would dissolve or precipitate isn't tested.", "known_errors": "In our tests on 14 cases in metals, twice the area moved the lowest segregation energy by 0.04 eV on average (6% of the mean size, and at most 0.20 eV), and the change in the work of separation by 0.05 eV on average (5% of the mean size, and at most 0.39 eV). Harder searches on other potentials found a form over 0.05 eV lower, in the bulk or at the boundary, in none of 40 random cases, and on the faces in 1 of 40.", "lab_check": "This sort missed its lab check, of segregation energies in metals. Differences between guests' enthalpies in one metal were off by 0.43 eV, or 139% of their measured size. The median of three of our higher-energy boundaries stood for a polycrystal. Ours is the lowest site's energy at 0 K, while a measurement is made hot, and averages over many sites.", "clean_boundary": {"method": "r²SCAN", "crystal": "hcp", "disorientation_deg": 64.8, "energy_J_m2": 0.768, "excess_volume_A": 0.13, "work_of_separation_J_m2": 6.07, "roomiest_hole_radius_A": 2.03, "roomiest_hole_radius_in_the_bulk_A": 1.89, "repeat_in_coincidence_cells": 1, "found_by": "A search of 2,347 trials on interatomic potentials, ranked by the learned PET-MAD, varied the grains' slide, the boundary's number of atoms and its repeat, at the crystal's composition. r²SCAN relaxed the lowest candidates, and this is the lowest of those that ended soundly, or the simplest that ties with it."}, "in_the_perfect_crystal": [{"form": "in place of Ru", "r²SCAN": {"site_without_the_guest": {"neighbours": "12 Ru at a mean 2.67 Å", "Voronoi_volume_A3": 13.5}, "guest_to_neighbours_A": {"Ru": [2.66, 2.66, 2.66, 2.66, 2.66, 2.66, 2.73, 2.73, 2.73, 2.73, 2.73, 2.73]}, "guest_Voronoi_volume_A3": 13.9, "largest_move_of_the_host_A": 0.03, "guest_Bader_charge_e": 0.19}}], "at_the_boundary": [{"form": "in place of Ru, 1.2 Å from the plane", "such_places_per_nm2": 16.92, "r²SCAN": {"site_without_the_guest": {"neighbours": "11 Ru at a mean 2.66 Å", "Voronoi_volume_A3": 13.8}, "guest_to_neighbours_A": {"Ru": [2.52, 2.62, 2.63, 2.65, 2.68, 2.69, 2.69, 2.7, 2.7, 2.74, 2.81]}, "guest_Voronoi_volume_A3": 14.1, "largest_move_of_the_host_A": 0.04, "guest_Bader_charge_e": 0.18, "segregation_energy_eV": -0.36}}, {"form": "in place of Ru, on the plane (the roomiest site)", "such_places_per_nm2": 8.46, "r²SCAN": {"site_without_the_guest": {"neighbours": "12 Ru at a mean 2.71 Å", "Voronoi_volume_A3": 14.2}, "guest_to_neighbours_A": {"Ru": [2.61, 2.71, 2.71, 2.72, 2.72, 2.73, 2.73, 2.73, 2.73, 2.75, 2.82, 2.82]}, "guest_Voronoi_volume_A3": 14.6, "largest_move_of_the_host_A": 0.05, "guest_Bader_charge_e": 0.16, "segregation_energy_eV": -0.34}}, {"form": "in place of Ru, 2.3 Å from the plane", "such_places_per_nm2": 16.92, "r²SCAN": {"site_without_the_guest": {"neighbours": "12 Ru at a mean 2.68 Å", "Voronoi_volume_A3": 13.6}, "guest_to_neighbours_A": {"Ru": [2.63, 2.67, 2.67, 2.67, 2.68, 2.69, 2.71, 2.72, 2.74, 2.75, 2.75, 2.75]}, "guest_Voronoi_volume_A3": 13.9, "largest_move_of_the_host_A": 0.04, "guest_Bader_charge_e": 0.18, "segregation_energy_eV": -0.1}}, {"form": "in place of Ru, 3.5 Å from the plane (the tightest site)", "such_places_per_nm2": 16.92, "r²SCAN": {"site_without_the_guest": {"neighbours": "12 Ru at a mean 2.67 Å", "Voronoi_volume_A3": 13.4}, "guest_to_neighbours_A": {"Ru": [2.63, 2.64, 2.67, 2.67, 2.67, 2.67, 2.68, 2.69, 2.7, 2.72, 2.77, 2.77]}, "guest_Voronoi_volume_A3": 13.8, "largest_move_of_the_host_A": 0.04, "guest_Bader_charge_e": 0.19, "segregation_energy_eV": -0.09}}], "lowest_form": {"segregation_energy_eV": {"r²SCAN": -0.36, "PBEsol": -0.38, "RPBE": -0.34}, "agreement": "The methods agree on the sign. In r²SCAN, PBEsol and RPBE the boundary binds the guest. They span 0.04 eV, or 11% of the largest."}, "cohesion": {"method": "The cell is parted at the weakest cut that was found for the clean boundary (others may be as weak) by 13 Å of vacuum, with a dipole correction, and relaxed. The change in the work of separation is the guest's energy on the faces less that in its lowest form at the boundary (Rice and Wang's measure), so a positive one strengthens it and a negative one embrittles it. This is ideal brittle parting, with no plasticity, and it matters only as far as the guest gathers there. r²SCAN relaxed 2 of the potential's forms on the faces.", "lab_check": "This sort passed its lab check, of the sign of a guest's effect on cohesion in metals. Most of those measurements are loose, and the size of the change is unchecked.", "doubts": ["Some of these results are doubtful; see the notes after them."], "with_the_guest_in_its_lowest_form_on_or_just_under_either_face": {"form": "in place of Ru, in the outermost plane of a face", "r²SCAN": {"site_without_the_guest": {"neighbours": "7 Ru at a mean 2.61 Å"}, "guest_to_neighbours_A": {"Ru": [2.59, 2.64, 2.65, 2.65, 2.65, 2.68, 2.7]}, "largest_move_of_the_host_A": 0.05, "guest_Bader_charge_e": 0.01, "change_in_work_function_eV": -0.03, "segregation_energy_eV": -2.23}, "change_in_work_of_separation_eV_per_guest": {"r²SCAN": -1.87, "PBEsol": -1.87, "RPBE": -1.71}, "at_this_coverage": {"r²SCAN": {"J_m2": -0.32, "percent_of_the_clean_work": -5.2}}, "agreement": "The methods agree on the sign. In r²SCAN, PBEsol and RPBE it lowers the work of separation of the boundary. They span 0.16 eV, or 9% of the largest."}, "with_the_guest_left_where_that_cut_finds_it": "the same form", "notes_on_the_results": {"doubts": ["In r²SCAN, on the faces, the cell without the guest is magnetic, which may be an artefact."]}}, "structure": {"about": "The lowest form at the boundary, relaxed in r²SCAN, in Å, from the guest outwards. The boundary is normal to z.", "cell": [[9.367, 5.048, 0.0], [0.0, 10.095, 0.0], [0.0, 0.0, 25.381]], "atoms": "Ge 0.00 0.00 0.00; Ru 0.01 0.02 2.52; Ru -0.79 1.12 -2.24; Ru 1.54 1.85 -1.05; Ru -0.78 -2.53 0.04; Ru 0.01 -1.43 -2.26; Ru -2.37 -0.71 -1.06; Ru 2.36 -0.70 -1.07; Ru -0.82 2.57 0.01; Ru 1.56 -1.80 1.28; Ru -2.31 0.73 1.28; Ru 2.37 0.75 1.31; Ru -0.80 -2.52 2.53; Ru -0.80 2.54 2.53; Ru 1.56 0.39 -3.35; Ru 1.54 -3.23 -1.04; Ru -3.14 1.83 -1.05; Ru 1.54 3.27 1.27; Ru -3.15 -1.79 1.28; Ru 0.00 3.62 -2.22; Ru 1.54 1.83 3.60; Ru -2.33 -0.70 3.60; Ru 2.35 -0.70 3.60; Ru -0.79 -0.35 -4.51; Ru -0.79 -3.95 -2.23; Ru -3.13 0.39 -3.35; Ru 2.34 -2.14 -3.35; Ru -2.35 -2.14 -3.34; Ru 3.89 1.11 -2.22; Ru -3.15 -3.23 -1.05; Ru 3.88 -2.52 0.03; Ru 3.89 2.54 0.04; Ru -4.67 0.02 0.03; Ru -3.15 3.26 1.28; Ru -0.79 1.11 4.77; Ru 0.00 -1.41 4.77; Ru 0.00 2.18 -4.51; Ru 2.34 2.91 -3.35; Ru -2.35 2.91 -3.36; Ru 0.01 -5.03 0.03; Ru 2.36 4.35 -1.05; Ru -2.34 -4.31 1.29; Ru 1.54 -3.23 3.61; Ru -3.15 1.83 3.61; Ru 3.88 -2.51 2.53; Ru 3.90 2.54 2.53; Ru -4.66 0.02 2.53; Ru -0.01 -2.87 -4.49; Ru -4.67 -1.42 -2.22; Ru 4.67 -1.42 -2.21; Ru 0.01 -5.04 2.53; Ru -3.15 -3.22 3.61; Ru 1.56 -1.06 -5.63; Ru 3.90 -0.35 -4.51; Ru 0.00 3.63 4.79; Ru 1.56 0.39 5.90; Ru 2.36 4.35 3.60; Ru -0.79 -3.94 4.78; Ru 3.89 1.10 4.78; Ru 2.34 1.46 -5.63; Ru -2.34 1.46 -5.63; Ru -2.33 -5.74 -1.05; Ru 2.36 5.78 1.29; Ru -3.13 -1.06 -5.63; Ru -3.13 -4.67 -3.34; Ru 1.56 5.44 -3.35; Ru -3.13 0.38 5.90; Ru 2.34 -2.14 5.91; Ru -2.35 -2.14 5.90; Ru 0.00 0.72 -6.79; Ru 4.68 -1.42 4.79; Ru 4.68 2.17 -4.51; Ru -4.68 -5.04 0.03; Ru -2.34 2.90 5.90; Ru 2.34 2.91 5.90; Ru 1.56 3.98 -5.62; Ru -0.78 -1.80 -6.79; Ru -0.79 -5.40 -4.51; Ru -2.34 -3.58 -5.63; Ru 2.34 -3.59 -5.64; Ru -0.79 -0.35 7.06; Ru -2.33 -5.75 3.60; Ru -4.67 -5.03 2.53; Ru 0.00 2.17 7.06; Ru -0.78 3.25 -6.79; Ru 3.90 4.70 -4.51; Ru 4.68 3.63 4.79; Ru 3.90 6.15 -2.23; Ru 0.00 -2.87 7.06; Ru 3.90 -1.80 -6.79; Ru 0.00 -4.32 -6.79; Ru 3.90 -0.35 7.06; Ru -3.13 -4.66 5.90; Ru 1.56 5.43 5.90; Ru 2.34 0.00 -7.91; Ru -2.34 0.00 -7.91; Ru 4.68 0.72 -6.79; Ru 1.56 -1.06 8.18; Ru 1.55 -2.52 -7.91; Ru 1.55 2.53 -7.91; Ru 3.90 3.25 -6.79; Ru 2.34 1.46 8.18; Ru -2.34 1.46 8.18; Ru 3.89 6.15 4.78; Ru 4.68 2.17 7.06; Ru -3.13 -1.07 8.18; Ru -3.13 2.53 -7.91; Ru -3.13 -2.52 -7.91; Ru -3.13 -6.11 -5.63; Ru -0.79 -5.40 7.06; Ru 0.01 -0.72 -9.09; Ru 1.56 3.98 8.19; Ru 2.34 -3.59 8.18; Ru -2.34 -3.59 8.18; Ru -0.80 1.80 -9.09; Ru 3.90 4.69 7.06; Ru 0.00 0.72 9.34; Ru -0.78 -1.80 9.34; Ru -2.34 -5.04 -7.91; Ru 2.34 5.05 -7.91; Ru -0.80 -3.25 -9.09; Ru 4.68 7.22 -4.51; Ru -0.79 3.24 9.34; Ru 3.88 1.80 -9.09; Ru 4.68 5.77 -6.79; Ru 0.01 4.33 -9.09; Ru -4.67 -0.72 -9.09; Ru 3.90 -1.80 9.34; Ru 0.00 -4.33 9.35; Ru 1.54 1.09 -10.17; Ru 4.68 0.72 9.35; Ru -2.33 -1.43 -10.17; Ru 2.35 -1.43 -10.17; Ru 3.90 3.24 9.34; Ru -3.13 -6.11 8.18; Ru -3.14 1.09 -10.17; Ru -2.34 0.00 10.46; Ru 2.34 0.00 10.46; Ru 1.55 -2.52 10.46; Ru 1.55 2.53 10.46; Ru 1.54 -3.96 -10.17; Ru -2.33 3.62 -10.17; Ru 2.35 3.62 -10.17; Ru 4.68 7.22 7.06; Ru -3.13 -2.52 10.46; Ru -3.13 2.53 10.46; Ru -3.14 -3.96 -10.17; Ru -0.80 0.36 -11.41; Ru 0.01 -2.16 -11.41; Ru 0.01 -0.72 11.64; Ru -4.67 -5.77 -9.09; Ru 0.01 2.88 -11.41; Ru -0.80 1.80 11.64; Ru -2.34 -5.05 10.46; Ru 2.34 5.05 10.46; Ru 4.68 5.77 9.35; Ru 3.88 6.85 -9.09; Ru 3.88 0.36 -11.41; Ru -0.80 -3.25 11.64; Ru -0.80 -4.69 -11.41; Ru 3.88 1.80 11.64; Ru 0.01 4.33 11.64; Ru -4.67 -2.16 -11.41; Ru -4.67 -0.72 11.64; Ru 1.54 1.09 -12.66; Ru -2.33 -1.43 -12.66; Ru 2.35 -1.43 -12.66; Ru -3.14 1.09 -12.66; Ru 3.88 5.41 -11.41; Ru 1.54 -3.96 -12.66; Ru -2.33 3.62 -12.66; Ru 2.35 3.62 -12.66; Ru -3.14 -3.96 -12.66; Ru -4.67 -5.77 11.64; Ru 3.88 6.85 11.64; Ru -4.67 -7.21 -11.41"}, "run_times": ["relaxations with the learned potential PET-MAD, which propose the guest's sites, 3 runs (96 to 176 atoms): 141 to 173 s each on 16 vCPUs (AMD EPYC, Intel Xeon).", "r²SCAN relaxation, 4 runs (96 to 176 atoms): 79 to 292 s each on 8 vCPUs (AMD EPYC, Intel Xeon).", "r²SCAN single point, with a search for lower electronic states, in the DFT code, 2 runs (96 atoms): 659 to 893 s each on 8 vCPUs (AMD EPYC).", "PBEsol stresses of the perfect crystal, for its lattice, in the DFT code (2 atoms): 13 s on 16 vCPUs (AMD EPYC).", "PBEsol single point, with a search for lower electronic states, in the DFT code, 2 runs (96 atoms): 295 to 774 s each on 8 vCPUs (AMD EPYC, Intel Xeon).", "RPBE stresses of the perfect crystal, for its lattice, in the DFT code (2 atoms): 13 s on 16 vCPUs (AMD EPYC).", "RPBE single point, with a search for lower electronic states, in the DFT code, 2 runs (96 atoms): 255 to 1,174 s each on 8 vCPUs (AMD EPYC, Intel Xeon).", "r²SCAN relaxation, 5 runs (176 atoms): 240 to 492 s each on 16 vCPUs (AMD EPYC, Intel Xeon).", "r²SCAN single point, with a search for lower electronic states, in the DFT code, 2 runs (176 atoms): 58 to 324 s each on one H200.", "r²SCAN single point, with a search for lower electronic states, in the DFT code, 4 runs (176 atoms): 1,491 to 1,682 s each on 16 vCPUs (AMD EPYC, Intel Xeon).", "PBEsol single point, with a search for lower electronic states, in the DFT code (176 atoms): 690 s on 16 vCPUs (Intel Xeon).", "PBEsol single point, with a search for lower electronic states, in the DFT code, 2 runs (176 atoms): 25 to 26 s each on one H200.", "RPBE single point, with a search for lower electronic states, in the DFT code (176 atoms): 848 s on 16 vCPUs (Intel Xeon).", "RPBE single point, with a search for lower electronic states, in the DFT code, 2 runs (176 atoms): 29 to 32 s each on one H200.", "r²SCAN relaxation, in which at least one calculation stopped for want of memory, 3 runs: 288 to 7,057 s each on 16 vCPUs (AMD EPYC, Intel Xeon, Intel Xeon 6975P-C).", "r²SCAN relaxation (176 atoms): 170 s on one H200.", "r²SCAN relaxation (177 atoms): 2,354 s on 32 vCPUs (AMD EPYC).", "r²SCAN relaxation, 2 runs (176 atoms): 129 to 183 s each on one H100.", "r²SCAN single point, with a search for lower electronic states, in the DFT code, 2 runs (176 to 177 atoms): 102 to 107 s each on one H100.", "PBEsol single point, with a search for lower electronic states, in the DFT code (176 atoms): 27 s on one H100.", "RPBE single point, with a search for lower electronic states, in the DFT code (176 atoms): 31 s on one H100."]}